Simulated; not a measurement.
{"material": "amorphous Si₄₁Al₃₁Sc₂₈ oxide", "family": "silicate, aluminate and oxynitride glasses", "design": {"Al": 31, "Mg": 0, "Sr": 0, "La": 0, "Y": 0, "Sc": 28, "Ta": 0, "Ti": 0, "nitrogen": 0}, "nominal_atomic_percent": {"Si": 15.16, "Al": 11.46, "Sc": 10.35, "O": 63.03}, "method": "One small cell of this glass, which a learned potential quenched from the melt. r²SCAN in the DFT code relaxed the atoms without spin, in a cell whose volume the potential had set, and HSE06 was run on the result. A gap lies between a cell's highest filled and lowest empty levels at Γ, so tail and defect states count. The formation energy is from the elements' crystals and O₂ and N₂ molecules, with no correction. The quench is many orders of magnitude faster than any real melt's, and the glass has no hydrogen or pores, so a deposited film may be denser or lighter. This composition may crystallise or unmix when it is really melted.", "check_against_measurements": "None of these values has been checked against measurements.", "atoms_in_the_cell": {"Al": 9, "O": 50, "Sc": 7, "Si": 13}, "shows_crystalline_order": false, "formation_energy_ev_per_atom": -3.134, "r2scan_gap_ev": 4.528, "hse06_gap_ev": 5.879, "relaxation": {"converged": true, "steps": 6, "energy_change_ev": -0.095, "largest_force_left_ev_per_angstrom": 0.046}, "structure_from_the_learned_potential": {"cubic_cell_side_angstrom": 10.117, "positions_angstrom": {"Al": [[4.165, 9.662, 4.184], [8.048, 3.739, 6.557], [2.996, 5.597, 7.525], [7.228, 8.938, 5.227], [2.07, 1.396, 3.601], [6.979, 0.669, 3.191], [4.673, 7.462, 6.554], [2.987, 6.766, 4.249], [2.41, 9.302, 2.055]], "O": [[1.885, 8.399, 0.677], [9.549, 9.344, 10.1], [1.16, 0.452, 2.282], [4.9, 0.91, 7.66], [3.276, 2.581, 10.008], [1.431, 6.514, 7.421], [5.013, 6.891, 0.752], [1.777, 4.577, 8.839], [7.245, 0.631, 9.003], [4.39, 6.784, 8.219], [8.995, 5.102, 2.943], [7.013, 4.842, 5.139], [8.241, 7.374, 4.726], [5.218, 0.628, 0.68], [6.163, 2.214, 3.126], [1.862, 5.6, 3.421], [8.376, 5.561, 6.948], [9.497, 8.109, 7.072], [1.832, 2.095, 7.785], [3.744, 3.988, 7.601], [7.154, 9.846, 6.755], [9.015, 2.721, 2.141], [8.549, 4.56, 0.341], [1.151, 7.491, 5.084], [6.576, 2.766, 0.272], [3.581, 0.474, 2.571], [9.604, 3.536, 7.538], [7.661, 0.543, 1.535], [9.595, 1.073, 6.834], [6.005, 9.526, 3.976], [0.647, 1.578, 4.569], [3.041, 8.385, 3.45], [8.328, 0.288, 4.434], [1.816, 9.155, 7.176], [6.975, 2.51, 7.171], [6.238, 5.211, 9.308], [9.923, 6.864, 9.738], [6.275, 4.85, 1.808], [8.546, 2.817, 5.079], [3.542, 6.286, 5.894], [3.202, 0.926, 4.909], [4.579, 6.28, 3.421], [4.244, 8.964, 5.867], [9.964, 1.837, 9.494], [9.929, 7.839, 2.115], [2.594, 2.955, 2.897], [0.934, 4.353, 1.352], [6.369, 7.355, 6.137], [3.627, 4.782, 1.523], [6.747, 7.809, 9.017]], "Sc": [[8.328, 8.859, 8.49], [3.181, 0.411, 6.823], [4.257, 2.111, 1.54], [10.087, 5.459, 8.408], [7.449, 3.691, 3.527], [9.986, 6.781, 3.677], [9.732, 0.964, 1.111]], "Si": [[0.288, 8.059, 0.576], [7.521, 6.268, 5.741], [6.671, 1.109, 0.333], [4.857, 5.8, 1.943], [6.919, 4.339, 0.339], [5.616, 6.744, 9.358], [0.949, 7.914, 6.671], [6.479, 1.034, 7.527], [2.752, 3.256, 8.66], [2.237, 4.437, 2.334], [0.159, 2.096, 7.953], [9.35, 1.383, 5.216], [9.481, 4.194, 1.673]]}}, "structure_relaxed_by_dft": {"cubic_cell_side_angstrom": 10.117, "positions_angstrom": {"Al": [[4.159, 9.676, 4.19], [8.061, 3.741, 6.586], [3.002, 5.599, 7.523], [7.216, 8.953, 5.241], [2.064, 1.411, 3.58], [6.998, 0.655, 3.184], [4.67, 7.486, 6.561], [2.972, 6.776, 4.243], [2.429, 9.304, 2.044]], "O": [[1.915, 8.374, 0.676], [9.571, 9.29, 10.096], [1.157, 0.44, 2.266], [4.89, 0.948, 7.682], [3.279, 2.578, 9.977], [1.434, 6.513, 7.405], [5.036, 6.894, 0.749], [1.79, 4.578, 8.829], [7.243, 0.642, 9.019], [4.413, 6.792, 8.22], [8.98, 5.078, 2.951], [6.959, 4.886, 5.119], [8.249, 7.383, 4.742], [5.203, 0.586, 0.674], [6.176, 2.191, 3.135], [1.853, 5.607, 3.404], [8.37, 5.554, 6.937], [9.512, 8.11, 7.125], [1.845, 2.116, 7.755], [3.772, 4.003, 7.597], [7.148, 9.884, 6.762], [8.991, 2.685, 2.148], [8.514, 4.52, 0.369], [1.128, 7.498, 5.075], [6.506, 2.739, 0.314], [3.582, 0.493, 2.57], [9.622, 3.538, 7.552], [7.665, 0.513, 1.517], [9.631, 1.087, 6.8], [6.015, 9.524, 3.973], [0.627, 1.674, 4.518], [3.05, 8.398, 3.459], [8.341, 0.302, 4.437], [1.835, 9.149, 7.151], [6.973, 2.545, 7.222], [6.23, 5.186, 9.316], [9.986, 6.786, 9.806], [6.229, 4.818, 1.819], [8.512, 2.835, 5.087], [3.539, 6.321, 5.892], [3.162, 0.907, 4.908], [4.559, 6.286, 3.406], [4.288, 9.0, 5.878], [9.997, 1.791, 9.469], [9.982, 7.844, 2.148], [2.614, 2.96, 2.864], [0.904, 4.326, 1.367], [6.376, 7.38, 6.158], [3.59, 4.817, 1.492], [6.786, 7.776, 9.013]], "Sc": [[8.322, 8.9, 8.48], [3.173, 0.427, 6.822], [4.258, 2.107, 1.501], [0.005, 5.465, 8.414], [7.395, 3.696, 3.554], [9.983, 6.757, 3.67], [9.739, 0.94, 1.092]], "Si": [[0.326, 8.025, 0.593], [7.508, 6.28, 5.742], [6.651, 1.079, 0.35], [4.833, 5.8, 1.936], [6.893, 4.306, 0.36], [5.638, 6.733, 9.355], [0.947, 7.922, 6.661], [6.463, 1.063, 7.551], [2.766, 3.264, 8.63], [2.225, 4.435, 2.321], [0.178, 2.093, 7.934], [9.358, 1.421, 5.193], [9.457, 4.159, 1.694]]}}, "run_times": ["a learned potential's quench at 7 K/ps in LAMMPS, 4 melts to a run, 4 runs (403 atoms): 3,673 to 4,189 s each on 4 vCPUs (AMD EPYC).", "a learned potential's quench of 6 small cells in LAMMPS (81 atoms): 199 s on 4 vCPUs (AMD EPYC).", "r²SCAN relaxation, 6 runs (79 to 81 atoms): 26 to 63 s each on 16 vCPUs (AMD EPYC, Intel Xeon).", "r²SCAN single point, 6 runs (79 to 81 atoms): 8 to 11 s each on 16 vCPUs (Intel Xeon).", "HSE06 single point, 6 runs (79 to 81 atoms): 17 to 29 s each on 16 vCPUs (Intel Xeon)."]}